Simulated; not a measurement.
{"series": "Single impacts of Xe on bare Pt(111), at 45° from the normal, aimed at point 6 of an evenly scattered sequence", "what_changes": "the impact's energy", "about": "These values are gathered from the members' own records, and the series may have further members that aren't given here. A pair of members is compared in the methods that have both. The methods disagree on it if two put it in opposite orders, each by more than any stated margin, and it's otherwise too close to tell if one is within that margin. Signs are counted likewise. A percentage is null where the mean size is within the margin. Agreement between methods doesn't show that they're right.", "quantities": [{"quantity": "the share of its energy that the projectile takes away, in %", "methods_and_checks": ["Each value is from one trajectory of a neutral atom into a slab at rest, by Born–Oppenheimer dynamics in VASP in the functional that is named. In r²SCAN this method passed our check against measured scattering and trapping of noble gases on Pt and W, which doesn't test damage or sputtering. The periodic cells are small, which can change what leaves and the damage. Such cells were tested against much larger ones with Ar, on a learned potential. Where either cell lost an atom off its top, both lost as many in about 70%. The counts of broken bonds differed by 28% of their mean. Bonds are judged by distance."], "members": [{"member": "4 eV", "note": "In r²SCAN: The Xe is reflected, and keeps 2.72 eV (68.1% of its energy). Nothing else leaves within 478 fs. No bond is left broken or new.", "r²SCAN": 68.1}, {"member": "6.8 eV", "note": "In r²SCAN: The Xe is reflected, and keeps 4.62 eV (67.9% of its energy). Nothing else leaves within 440 fs. No bond is left broken or new.", "r²SCAN": 67.9}, {"member": "14.3 eV", "note": "In r²SCAN: The Xe is reflected, and keeps 9.55 eV (66.8% of its energy). Nothing else leaves within 341 fs. No bond is left broken or new.", "r²SCAN": 66.8}]}, {"quantity": "the projectile's greatest depth beneath the host's highest atom, in Å", "methods_and_checks": ["Each value is from one trajectory of a neutral atom into a slab at rest, by Born–Oppenheimer dynamics in VASP in the functional that is named. In r²SCAN this method passed our check against measured scattering and trapping of noble gases on Pt and W, which doesn't test damage or sputtering."], "members": [{"member": "4 eV", "r²SCAN": -2.18}, {"member": "6.8 eV", "r²SCAN": -2.05}, {"member": "14.3 eV", "r²SCAN": -1.82}]}, {"quantity": "the greatest kinetic energy of any of the slab's atoms, in eV", "methods_and_checks": ["Each value is from one trajectory of a neutral atom into a slab at rest, by Born–Oppenheimer dynamics in VASP in the functional that is named. In r²SCAN this method passed our check against measured scattering and trapping of noble gases on Pt and W, which doesn't test damage or sputtering."], "members": [{"member": "4 eV", "r²SCAN": 0.67}, {"member": "6.8 eV", "r²SCAN": 1.21}, {"member": "14.3 eV", "r²SCAN": 2.46}]}, {"quantity": "the potential energy at the step with the greatest force on the projectile, in eV", "methods_and_checks": ["Single points in VASP on structures from one r²SCAN trajectory for each member, counted from the slab at rest and the projectile far away. All the methods share those structures, and what an impact leaves is partly chance, so their agreement doesn't make a jump between members a trend. No such energy has been checked against a measurement."], "members": [{"member": "4 eV", "r²SCAN": 1.36, "r²SCAN+rVV10": 1.06, "PBEsol": 1.02, "RPBE": 2.06}, {"member": "6.8 eV", "r²SCAN": 2.27, "r²SCAN+rVV10": 1.92, "PBEsol": 1.81, "RPBE": 2.98}, {"member": "14.3 eV", "r²SCAN": 3.88, "r²SCAN+rVV10": 3.56, "PBEsol": 3.39, "RPBE": 4.68}], "agreement": {"margin": 0.2, "all methods": {"on_each_member's_sign": {"agree": 3, "disagree": 0}, "on_each_pair's_order": {"agree": 3, "disagree": 0}}, "r²SCAN+rVV10 against r²SCAN": {"on_each_member's_sign": {"agree": 3, "disagree": 0}, "on_each_pair's_order": {"agree": 3, "disagree": 0}, "mean_difference": -0.323, "mean_absolute_difference_as_percent_of_the_mean_size": 12.9, "mean_absolute_difference_in_changes_between_members_as_percent_of_their_mean_size": 2.0}, "PBEsol against r²SCAN": {"on_each_member's_sign": {"agree": 3, "disagree": 0}, "on_each_pair's_order": {"agree": 3, "disagree": 0}, "mean_difference": -0.43, "mean_absolute_difference_as_percent_of_the_mean_size": 17.2, "mean_absolute_difference_in_changes_between_members_as_percent_of_their_mean_size": 6.0}, "RPBE against r²SCAN": {"on_each_member's_sign": {"agree": 3, "disagree": 0}, "on_each_pair's_order": {"agree": 3, "disagree": 0}, "mean_difference": 0.737, "mean_absolute_difference_as_percent_of_the_mean_size": 29.4, "mean_absolute_difference_in_changes_between_members_as_percent_of_their_mean_size": 4.0}}}]}